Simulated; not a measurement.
{"material": "amorphous Al₄₃Si₃₄Y₂₃ oxide", "family": "silicate, aluminate and oxynitride glasses", "design": {"Al": 43, "Mg": 0, "Sr": 0, "La": 0, "Y": 23, "Sc": 0, "Ta": 0, "Ti": 0, "nitrogen": 0}, "nominal_atomic_percent": {"Al": 16.11, "Si": 12.73, "Y": 8.61, "O": 62.55}, "method": "One small cell of this glass, which a learned potential quenched from the melt. r²SCAN in the DFT code relaxed the atoms without spin, in a cell whose volume the potential had set, and HSE06 was run on the result. A gap lies between a cell's highest filled and lowest empty levels at Γ, so tail and defect states count. The formation energy is from the elements' crystals and O₂ and N₂ molecules, with no correction. The quench is many orders of magnitude faster than any real melt's, and the glass has no hydrogen or pores, so a deposited film may be denser or lighter. This composition may crystallise or unmix when it is really melted.", "check_against_measurements": "None of these values has been checked against measurements.", "atoms_in_the_cell": {"Al": 13, "O": 50, "Si": 10, "Y": 7}, "shows_crystalline_order": false, "formation_energy_ev_per_atom": -3.234, "r2scan_gap_ev": 4.542, "hse06_gap_ev": 5.644, "relaxation": {"converged": true, "steps": 6, "energy_change_ev": -0.081, "largest_force_left_ev_per_angstrom": 0.038}, "structure_from_the_learned_potential": {"cubic_cell_side_angstrom": 10.144, "positions_angstrom": {"Al": [[9.47, 6.297, 2.938], [3.539, 1.582, 8.817], [6.832, 7.741, 2.08], [9.461, 5.986, 9.847], [6.492, 4.726, 10.053], [6.954, 4.998, 5.732], [4.402, 4.308, 3.906], [2.143, 6.516, 4.702], [0.807, 0.831, 8.087], [7.157, 2.094, 1.842], [9.824, 4.074, 5.167], [1.249, 5.975, 7.364], [7.407, 4.438, 3.02]], "O": [[2.695, 5.205, 8.111], [1.56, 9.462, 8.581], [4.231, 2.673, 4.733], [4.147, 10.118, 4.501], [8.232, 8.663, 8.847], [9.593, 0.376, 7.099], [1.375, 7.24, 6.131], [7.501, 2.585, 3.528], [3.021, 9.018, 0.672], [0.507, 9.396, 2.376], [2.555, 6.061, 0.484], [2.147, 1.888, 7.788], [0.927, 4.645, 6.256], [10.016, 1.674, 9.359], [3.311, 5.201, 4.93], [5.162, 7.881, 5.439], [2.818, 1.57, 2.842], [5.387, 1.345, 2.607], [9.682, 4.266, 9.978], [9.075, 2.174, 1.516], [7.625, 6.132, 9.604], [9.088, 4.736, 3.673], [0.222, 2.461, 4.835], [8.28, 3.876, 5.983], [4.951, 5.423, 9.652], [4.522, 2.668, 7.977], [6.219, 8.079, 0.414], [7.961, 9.043, 2.23], [6.035, 7.674, 7.92], [6.926, 3.459, 8.95], [3.444, 7.52, 8.663], [9.317, 7.715, 4.074], [1.098, 6.122, 3.381], [9.892, 6.74, 1.221], [6.805, 1.036, 0.441], [9.209, 0.165, 4.178], [3.053, 7.803, 3.834], [5.359, 8.432, 2.81], [6.796, 1.706, 7.137], [7.422, 9.207, 6.159], [5.703, 4.321, 6.71], [6.8, 3.857, 1.425], [1.345, 2.85, 1.241], [3.742, 3.933, 2.306], [10.091, 6.593, 8.323], [7.488, 6.634, 6.071], [3.635, 1.965, 0.377], [7.578, 6.23, 2.447], [4.145, 10.086, 8.857], [6.072, 4.847, 4.148]], "Si": [[6.058, 3.068, 7.668], [4.241, 1.387, 3.743], [10.04, 2.83, 0.376], [2.964, 2.734, 1.608], [7.021, 7.643, 9.204], [9.248, 9.062, 3.175], [6.492, 7.918, 6.362], [3.493, 6.005, 9.348], [2.972, 8.959, 9.177], [4.45, 8.542, 4.156]], "Y": [[5.052, 10.003, 0.96], [0.488, 1.434, 3.028], [1.788, 7.543, 1.809], [8.197, 1.586, 5.417], [9.453, 8.262, 6.662], [2.998, 3.616, 6.535], [7.947, 0.732, 8.789]]}}, "structure_relaxed_by_dft": {"cubic_cell_side_angstrom": 10.144, "positions_angstrom": {"Al": [[9.472, 6.291, 2.955], [3.552, 1.568, 8.81], [6.838, 7.752, 2.089], [9.469, 5.997, 9.858], [6.499, 4.732, 10.032], [6.932, 4.996, 5.727], [4.402, 4.31, 3.891], [2.146, 6.518, 4.702], [0.824, 0.839, 8.1], [7.155, 2.11, 1.818], [9.806, 4.062, 5.188], [1.232, 5.947, 7.356], [7.407, 4.449, 3.005]], "O": [[2.693, 5.2, 8.103], [1.595, 9.496, 8.627], [4.236, 2.673, 4.714], [4.136, 10.129, 4.503], [8.243, 8.646, 8.852], [9.621, 0.349, 7.112], [1.358, 7.216, 6.132], [7.474, 2.6, 3.508], [3.07, 8.98, 0.678], [0.508, 9.369, 2.391], [2.546, 6.029, 0.469], [2.164, 1.896, 7.781], [0.946, 4.6, 6.255], [10.011, 1.691, 9.35], [3.324, 5.204, 4.928], [5.146, 7.897, 5.464], [2.815, 1.559, 2.826], [5.389, 1.344, 2.605], [9.699, 4.278, 9.992], [9.07, 2.193, 1.521], [7.632, 6.143, 9.618], [9.065, 4.75, 3.707], [0.149, 2.44, 4.82], [8.252, 3.867, 6.001], [4.953, 5.418, 9.63], [4.547, 2.675, 8.013], [6.219, 8.093, 0.42], [7.969, 9.046, 2.225], [6.033, 7.678, 7.945], [6.962, 3.488, 8.917], [3.429, 7.514, 8.646], [9.299, 7.71, 4.094], [1.1, 6.132, 3.385], [9.891, 6.745, 1.237], [6.812, 1.041, 0.42], [9.195, 0.167, 4.167], [3.059, 7.804, 3.837], [5.369, 8.458, 2.834], [6.791, 1.711, 7.128], [7.413, 9.215, 6.203], [5.663, 4.302, 6.685], [6.798, 3.871, 1.408], [1.342, 2.85, 1.237], [3.732, 3.928, 2.3], [10.098, 6.593, 8.325], [7.448, 6.639, 6.073], [3.635, 1.96, 0.371], [7.574, 6.234, 2.446], [4.186, 10.08, 8.861], [6.068, 4.852, 4.133]], "Si": [[6.075, 3.073, 7.66], [4.236, 1.393, 3.724], [10.033, 2.837, 0.378], [2.947, 2.732, 1.6], [7.027, 7.648, 9.221], [9.251, 9.044, 3.182], [6.477, 7.926, 6.388], [3.484, 6.008, 9.336], [3.008, 8.961, 9.191], [4.447, 8.551, 4.168]], "Y": [[5.056, 10.013, 0.972], [0.481, 1.41, 3.016], [1.783, 7.518, 1.791], [8.165, 1.591, 5.376], [9.454, 8.269, 6.651], [3.067, 3.644, 6.558], [7.953, 0.707, 8.751]]}}, "run_times": ["a learned potential's quench at 7 K/ps in LAMMPS, 4 melts to a run, 4 runs (398 to 403 atoms): 3,809 to 3,970 s each on 4 vCPUs (AMD EPYC).", "a learned potential's quench of 6 small cells in LAMMPS (80 atoms): 246 s on 4 vCPUs (AMD EPYC).", "r²SCAN relaxation, 6 runs (80 to 83 atoms): 24 to 79 s each on 16 vCPUs (AMD EPYC, Intel Xeon).", "r²SCAN single point, 6 runs (80 to 83 atoms): 5 to 13 s each on 16 vCPUs (AMD EPYC, Intel Xeon).", "HSE06 single point, 6 runs (80 to 83 atoms): 11 to 19 s each on 16 vCPUs (AMD EPYC)."]}